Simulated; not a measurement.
{"reaction": "SiH3N(CH3)2 + TiCl4 → SiH2ClN(CH3)2 + TiHCl3", "what": "Exchange of ligands in the gas: H on Si changes places with Cl on the Ti of TiCl4.", "about": "One reaction of two uncharged molecules in the gas. The first is a precursor for atomic layer or chemical vapour deposition, a fragment of one or the product of its earlier exchanges, and the other a co-reactant, etchant, by-product or radical that it may meet. Such reactions run where doses overlap, and are only analogues of those on a surface. The reaction was listed by rule, so the same pair may react faster in another way, and its molecules may never have been made. Each is taken as a monomer, though some, such as BH3 and many of Al's, dimerise. Formulas show which atoms are joined, and no multiple bonds.", "method": {"program": "PySCF 2.15.1, in Gaussian basis sets with density fitting. Elements beyond Kr have scalar-relativistic core potentials, and lighter ones no relativity.", "search": "The learned potential OrbMol-v2 searched each molecule's shapes, conformers and spins. It sought the path from random guesses with the bonds half made, and by drawing the free molecules together, and followed each saddle down on both sides. Isomers of one complex are taken to interconvert freely.", "structures": "The lowest few forms of each molecule and the lowest path's saddles were relaxed in ωB97X-D3(BJ), in def2-TZVP with def2-SVP on C and H. So were that path's intermediates, and the reactants' complex and the deepest one where the potential binds them by over 34 kJ/mol, in one whole spin. That functional also gave the harmonic vibrations (by finite differences), the dipoles, the Mayer bond orders and the Hirshfeld charges, whose free atoms are spherical, spin-restricted Hartree–Fock ones.", "energies": "Single points on those structures in def2-TZVPD, with no counterpoise correction. ωB97M-V is the main method, and each molecule has the spin that is lowest in it. Open shells are unrestricted, and so is a singlet saddle, pair's complex or molecule with a partly filled d shell, where ωB97X-D3(BJ) finds that lower. Those states were tested for stability only in that functional, from which the others start. The d⁰ molecules of Cr, Ru and Os were tested too, unless a doubt says otherwise, but are taken as open shells only where all four functionals prefer that by 8 kJ/mol or more, since exact exchange favours it. Other singlet molecules are restricted and untested. r²SCAN has no exact exchange, and usually puts barriers too low. Spin–orbit coupling is left out, but for the levels of free O, OH and halogen atoms, which are from separate first-order PBE0 runs in our DFT code.", "CCSD(T)": "On restricted Hartree–Fock orbitals with a frozen core, in def2-TZVPP, plus MP2's change on going to def2-QZVPP. It isn't extrapolated to a complete basis. Transition metals' outer s and p shells, and the d shells of Ga to Br and In to I, are correlated in these valence bases with no counterpoise correction, which overbinds their saddles and complexes (by up to 26 kJ/mol, or 39%, in a few tests in MP2).", "thermal_terms": "Ideal gases at 1 bar, of rigid rotors with unscaled harmonic vibrations, each in one conformer. The entropy of modes under about 100 cm⁻¹ is damped by Grimme's formula. All the methods share these terms.", "rates": "Transition-state theory from the free reactants over each saddle, with Eckart's tunnelling. That is in series with their meeting, as hard spheres 5 Å across, and with the products' parting, by detailed balance with such a meeting (or for a single product, with its falling apart at kT/h). They're forward rates, in the limit of high pressure, with any complex in a steady state. An error of 10 kJ/mol changes one eightfold at 300 °C. The shared entropies' error can be tenfold too, and isn't in the spread."}, "known_errors": ["Against measurements on small molecules, ωB97M-V missed three of our five marks. Its reaction enthalpies are off by 7 kJ/mol on average (8%) in 27 cases with no transition metal, which passed, and by 20 (24%) in 14 with one, which missed. Its 16 rates of abstraction are off threefold on average, which passed. Its 12 other rates are off twentyfold, and their changes between like cases by 106%, which missed. The worst are its only two of transition metals: Ti(NMe2)4 with NH3 is ten million times too slow, for no known reason, and Fe(CO)4 with H2, which changes spin, 20,000 times too fast. Its 20 activation energies are off by 7 kJ/mol (42%), which missed. In that order CCSD(T), which lacks that Ti case, is off by 6%, 16%, elevenfold, eightfold and 21%. Four more cases have no calculated rate. Nearly all the rates are of silanes and germanes, and none is of Mo, W, Ru, Rh or Ir, nor of an exchange between centres, a silylation, an addition to an oxo or a transfer of O.", "In 47 random cases with a rate, most of them small, a separate search from other random starts gave one over ten times higher in 1 (2%), by 300,000 times, and over ten times lower in 2.", "DFT refines only the potential's lowest saddle for a stage, unless that fails. "], "molecules": {"SiH3N(CH3)2": {"spin": "singlet", "reacting_bonds": ["Si–H 1.49 Å, order 0.95"], "charges_e": ["Si +0.34"], "dipole_D": 1.06, "symmetry_number": 1}, "TiCl4": {"spin": "singlet", "reacting_bonds": ["Ti–Cl 2.16 Å, order 1.20"], "dipole_D": 0.0, "symmetry_number": 12}, "SiH2ClN(CH3)2": {"spin": "singlet", "reacting_bonds": ["Si–Cl 2.07 Å, order 1.11"], "charges_e": ["Si +0.36"], "dipole_D": 2.21, "symmetry_number": 1}, "TiHCl3": {"spin": "singlet", "reacting_bonds": ["Ti–H 1.65 Å, order 0.97"], "dipole_D": 0.0, "symmetry_number": 3}}, "reaction_enthalpy_at_298_K_kJ_mol": {"ωB97M-V": 45.9, "PW6B95-D3(BJ)": 59.9, "PBE0-D3(BJ)": 60.4, "r²SCAN-D4": 71.2, "CCSD(T)": 60.3, "range": "25.3 kJ/mol, 42% of their mean size", "signs": "agree"}, "of_which_zero_point_kJ_mol": -1.3, "reaction_entropy_at_298_K_J_mol_K": 10.6, "ωB97M-V_reaction_free_energy_at_1_bar_kJ_mol": {"100 °C": 42.1, "200 °C": 41.4, "300 °C": 40.7, "400 °C": 40.0}, "paths": [{"whole_spin": "singlet", "tries": 160, "path": "The lowest found. A lower one may exist.", "stages": [{"saddle_between": "the reactants' complex and the products' complex, by descents on the potential, whose saddle is like this one", "imaginary_mode_cm-1": "232i", "enthalpy_over_the_free_reactants_at_298_K_kJ_mol": {"ωB97M-V": 44.5, "PW6B95-D3(BJ)": 32.7, "PBE0-D3(BJ)": 37.6, "r²SCAN-D4": 48.5, "CCSD(T)": 43.5, "range": "15.8 kJ/mol, 38% of their mean size", "signs": "agree"}, "of_which_zero_point_kJ_mol": 10.7, "entropy_at_298_K_J_mol_K": -202.5, "parting": ["Si–H 1.64 Å, order 0.52", "Ti–Cl 2.52 Å, order 0.53"], "forming": ["Si–Cl 2.28 Å, order 0.73", "Ti–H 1.84 Å, order 0.41"], "other_bonds_between_the_two": ["N–Ti 2.28 Å, order 0.39", "Si–Ti 2.72 Å, order 0.29"], "charge_on_the_first_reactants_atoms_e": 0.17, "structure_Å": "C 0.00 0.00 0.00; H 0.75 0.38 0.71; H -0.44 -0.91 0.42; H 0.50 -0.25 -0.95; N -1.04 1.02 -0.24; C -0.44 2.20 -0.90; H 0.01 1.90 -1.86; H -1.21 2.96 -1.09; H 0.33 2.63 -0.26; Si -2.52 0.37 -0.97; H -3.08 0.06 0.54; H -2.43 -1.12 -1.07; H -2.64 0.75 -2.40; Ti -2.42 1.46 1.52; Cl -1.54 3.45 1.86; Cl -4.33 1.40 2.61; Cl -1.29 0.12 2.83; Cl -3.70 2.26 -0.50"}], "lowest_complexes_found": [{"what": "the reactants' complex", "enthalpy_over_the_free_reactants_at_298_K_kJ_mol": {"ωB97M-V": -46.9, "PW6B95-D3(BJ)": -47.3, "PBE0-D3(BJ)": -43.7, "r²SCAN-D4": -38.1, "range": "9.2 kJ/mol, 21% of their mean size", "signs": "agree"}, "entropy_at_298_K_J_mol_K": -182.8, "parting": ["Si–H 1.47 Å, order 0.97", "Ti–Cl 2.22 Å, order 1.05"], "forming": ["Si–Cl 3.16 Å, order 0.05", "Ti–H 3.38 Å, order 0.00"], "other_bonds_between_the_two": ["N–Ti 2.33 Å, order 0.37"], "charge_on_the_first_reactants_atoms_e": 0.16}]}], "rates": {"°C": [100, 200, 300, 400], "log10_rate_constant_cm3_per_molecule_and_s": {"ωB97M-V": [-23.2, -21.7, -20.7, -19.9], "PW6B95-D3(BJ)": [-21.6, -20.4, -19.6, -19.0], "PBE0-D3(BJ)": [-22.2, -20.9, -20.1, -19.4], "r²SCAN-D4": [-23.8, -22.2, -21.1, -20.3], "CCSD(T)": [-23.1, -21.6, -20.6, -19.9], "range": [2.2, 1.8, 1.5, 1.3]}, "ωB97M-V_log10_chance_per_collision": [-13.7, -12.2, -11.3, -10.6], "ωB97M-V_limited_at_300_°C_by": "a saddle", "ωB97M-V_tunnelling_factor_at_the_highest_saddle": [1.0, 1.0, 1.0, 1.0]}, "run_times": ["search over shapes, conformers and spins, with the learned potential OrbMol-v2, 4 runs (5 to 13 atoms): 18 to 32 s each on 4 vCPUs (AMD EPYC, Intel Xeon).", "ωB97X-D3(BJ) relaxations and vibrations, and single points in four functionals, in PySCF (13 atoms): 245 s on 4 vCPUs (AMD EPYC).", "ωB97X-D3(BJ) relaxations and vibrations, and single points in four functionals, in PySCF, 3 runs (5 to 13 atoms): 83 to 227 s each on 8 vCPUs (AMD EPYC, Intel Xeon).", "search for a reaction's path, with the learned potential OrbMol-v2, 2 runs (18 atoms): 413 to 652 s each on 16 vCPUs (AMD EPYC, Intel Xeon).", "ωB97X-D3(BJ) saddle search and vibrations, and single points in four functionals, in PySCF (18 atoms): 990 s on 16 vCPUs (AMD EPYC).", "ωB97X-D3(BJ) relaxation of a complex, its vibrations, and single points in four functionals, in PySCF (18 atoms): 1,523 s on 16 vCPUs (AMD EPYC).", "CCSD(T) in a triple-zeta basis, and MP2 in that and a quadruple-zeta one, in PySCF (18 atoms): 6,621 s on 32 vCPUs (AMD EPYC).", "CCSD(T) in a triple-zeta basis, and MP2 in that and a quadruple-zeta one, in PySCF, 4 runs (5 to 13 atoms): 206 to 1,126 s each on 8 vCPUs (AMD EPYC, Intel Xeon)."]}